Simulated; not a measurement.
{"formula": "Cs3Na2TiP3", "space_group": "Cmce", "property": "orbital make-up of the electronic states", "method": {"name": "r²SCAN+rVV10, with Löwdin's projections of the states", "program": "our DFT code", "known_error": "In our tests on 61 crystals, our DFT code and VASP agreed within 0.05 eV on a centre and 1 point on a share nine times in ten, but another choice of orbitals often changes a share by 10 to 60% of itself, and typically moves a centre by 0.1 eV, or by 0.3 for an early metal's d and 0.7 for a metal's p."}, "notes": ["Our DFT code projects the states on free atoms' orbitals, made orthogonal by Löwdin's method, and our own script averages over energy, so counts and shares are approximate.", "A shell's centre is the mean energy of the middle 80% of its filled states, over all its element's atoms, and its marks are the means around their 10% and 90% points. Its count includes its share of the bonds, so a formally empty shell has one too.", "Energies are from the valence-band top, and states are counted down to −17 eV. A shell may have gaps between its marks, so its centre is a mean and needn't be a level. Weight in a distant band can pull a mark far out, and the centre too.", "The shares of the highest filled and the lowest empty state are means over any states that are degenerate with them. Those within 0.3 eV can differ, since a flatter band nearby can outweigh that state.", "The rest of the states lies in shells that aren't named, such as most elements' outer s, or in no orbital, as between the atoms. Most metals' empty p shells aren't projected on, so their neighbours' counts and shares take in part of that weight.", "The empty d shell of Cs isn't projected on, so the other atoms' shares take in part of that weight.", "These states are calculated without spin–orbit coupling, which would split Cs 5p.", "The remaining notes are on the crystal's structure and ground state.", "The gap in r²SCAN+rVV10 is typically 20 to 30% too narrow, by our tests."], "structure": {"cell": {"a": 19.983, "b": 6.76, "c": 15.952}, "sites": [["Cs", "8f", 0, 0.2051, 0.187], ["Cs", "16g", 0.1686, 0.2182, 0.8228], ["Na", "8d", 0.0787, 0, 0], ["Na", "8d", 0.2446, 0, 0], ["Ti", "8d", 0.4158, 0, 0], ["P", "8f", 0, 0.1888, 0.4208], ["P", "16g", 0.1529, 0.207, 0.5868]], "relaxed_in": "r²SCAN+rVV10", "starting_structure": "a guess, made by putting other elements into another crystal's structure, and relaxing or resizing it with learned potentials"}, "values": {"filled_shells": {"Cs 5p": {"electrons_per_atom": 5.9, "centre_eV": -9.5, "lower_mark_eV": -10.1, "upper_mark_eV": -8.8}, "Ti 3d": {"electrons_per_atom": 2.7, "centre_eV": -1.33, "lower_mark_eV": null, "upper_mark_eV": -0.8}, "P 3p": {"electrons_per_atom": 4.5, "centre_eV": -1.12, "lower_mark_eV": -2.2, "upper_mark_eV": -0.2}}, "shares_within_0.3_eV_of_the_valence_band_top_percent": {"P 3p": 89, "Ti 3d": 2, "the rest": 9}, "shares_within_0.3_eV_of_the_conduction_band_bottom_percent": {"Ti 3d": 79, "P 3p": 5, "the rest": 16}, "shares_of_the_highest_filled_state_percent": {"P 3p": 92, "the rest": 8}, "shares_of_the_lowest_empty_state_percent": {"Ti 3d": 77, "P 3p": 4, "the rest": 18}}, "ground_state": {"method": "r²SCAN+rVV10", "program": "our DFT code", "energy_above_hull_meV_per_atom": 0, "magnetic_order": "none"}, "notes_on_the_results": {"notes": ["Part of Ti 3d lies far down, among the s bands, which pull its lower mark down to −4.5 eV, so that isn't given as a value.", "The highest energy at which Cs 5p holds most of the states is −8.73 eV, with no empty range between that and the next filled states."]}, "run_times": {"this_property": ["Our DFT code, r²SCAN+rVV10 single point with density of states (36 atoms, 48 k-points, 324-point k-mesh for the density of states): 4.9 min on 16 vCPUs (Intel Xeon)."]}}